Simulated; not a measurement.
{"material": "Pnma SrCaSi(001) on P-3m1 HfS₂(0001)", "family": "junctions of semiconductors and insulators", "design": {"substrate": "HfS2", "film": "SrCaSi", "fit": 1}, "method": "One abrupt interface between two stoichiometric slabs in vacuum, at 0 K, with the film strained to the substrate. Indices are on the axes of each space group's standard setting. Each crystal was relaxed beforehand in r²SCAN+rVV10 in VASP. The learned potential PET-MAD ranked its faces and endings, and with D3 chose the arrangement, and but for magnetic metals and some other magnets set the film's thinning and inner displacements and each slab's far face, which DFT holds as they are. r²SCAN+rVV10 in our DFT code (PAW, 480 eV, dipole correction) relaxed up to 6 Å on each side of the interface, and the same atoms of each slab alone, for up to three pairs of endings. The values are those of the pair with the highest work of separation less the cost of its two cuts, which is the potential's less what the bare slabs gain in DFT. Band edges are those of the unstrained bulk crystals in HSE06, plus any spin–orbit shift from r²SCAN in VASP, lined up by the atoms' potentials in each slab's middle, and followed to the interface along any field there.", "check_against_measurements": {"summary": "The valence offsets were compared with published measurements on 103 pairs, whatever face was measured, and the conduction offsets on 40, many of them derived from measured gaps. They were 0.91 and 0.93 eV off (root mean square). Half of the valence offsets were within 0.38 eV, but 19 missed by over 1 eV, and the worst by 3.9 eV. Sorted afterwards, those with a face that is said to be made neutral by a partly filled plane, or with a warning of a field, did no better than predicting no change, and those with a gap of over 6 eV were about 1.2 eV off. The work and the dipole are unchecked. About a fifth of the library was added after this comparison: most of its magnets, ordered alloys and semimetals, every crystal of over 24 atoms, and those with Pr, Nd or a noble gas.", "properties": {"valence offset": {"bar": "missed, with a mean error in a change of 0.92 eV, against a bar of 0.35 and 1.76 for predicting no change", "least_change_taken_as_resolved": "0.95 eV"}, "conduction offset": {"bar": "missed, with a mean error in a change of 0.70 eV, against a bar of 0.35 and 1.42 for predicting no change", "least_change_taken_as_resolved": "0.95 eV"}}}, "warnings": ["Nothing tests how far the two crystals would react in time, or whether this interface could be grown. Other faces, endings or oxygen contents can give very different values."], "caution": "Some of these results are doubtful; see the notes after them.", "substrate": {"formula": "HfS2", "space_group": "P-3m1", "lattice_lengths_A": [3.63, 3.63, 5.885], "face": "(0001)", "cells_in_the_ending": 1, "outer_planes_before_relaxing": "S, Hf at 1.4 Å, S at 2.9 Å", "on_the_relaxed_bare_face": "each element's outermost atom lies at a depth of 0.0 Å for S and 1.4 Å for Hf", "hse06_gap_eV": 1.85, "r2scan_rvv10_gap_without_spin_orbit_coupling_eV": 1.33, "spin_orbit_coupling_included": true, "bare_ionisation_energy_eV": 6.81, "bare_electron_affinity_eV": 4.96}, "film": {"formula": "SrCaSi", "space_group": "Pnma", "lattice_lengths_A": [8.066, 4.911, 9.105], "face": "(001)", "cells_in_the_ending": 1, "outer_planes_before_relaxing": "Sr, CaSi at 0.8 Å, CaSi at 2.5 Å", "on_the_relaxed_bare_face": "each element's outermost atom lies at a depth of 0.0 Å for Sr, 0.8 Å for Si and 0.8 Å for Ca", "note": "The lattice lengths are the unstrained crystal's, and the bare levels the strained film's.", "hse06_gap_eV": 0.84, "r2scan_rvv10_gap_without_spin_orbit_coupling_eV": 0.67, "spin_orbit_coupling_included": true, "bare_ionisation_energy_eV": 2.76, "bare_electron_affinity_eV": 1.92}, "fit": "2 cells of SrCaSi(001) on 7 of HfS₂(0001), with [1-10] along [5-4-10], in 79.9 Å² and 144 atoms; the film is strained by +3.1% and −2.2% in the plane and +0.0% along its normal", "values": {"valence_offset_eV": 1.38, "conduction_offset_eV": 0.37, "work_of_separation_J_per_m2": 0.95, "shortest_distance_across_A": 2.87, "interface_dipole_eV": -2.67, "alignment": "staggered (type II), with the lower conduction edge in HfS₂ and the higher valence edge in SrCaSi"}, "standard_errors": {}, "definitions": {"valence_offset_eV": "The film's valence edge less the substrate's.", "conduction_offset_eV": "The film's conduction edge less the substrate's.", "work_of_separation_J_per_m2": "The energy to part the interface into two relaxed slabs, with the film still strained.", "shortest_distance_across_A": "The shortest distance between an atom of the substrate and one of the film.", "interface_dipole_eV": "How far joining raises the film's levels against the substrate's, from where a common vacuum level puts them."}, "search": ["the learned potential PET-MAD, with D3's dispersion, relaxed 32 placings, and has a work of separation of 1.08 J/m² for this one", "HfS₂ ends, before relaxing and in one cell of its face, in S, Hf at 1.4 Å, S at 2.9 Å", "SrCaSi ends, before relaxing and in one cell of its face, in Sr, CaSi at 0.8 Å, CaSi at 2.5 Å"], "other_endings": [], "bonding": "shortest distance across 2.87 Å (Sr–S, the film's atom first); contacts within 1.17 times their covalent radii and 0.7 Å of both atoms' shortest: Sr–S 7.5 per nm² at 2.87–3.22 Å, Ca–S 2.5 per nm² at 2.88–3.00 Å", "structure": {"cell_A": [[-1.815, 9.431, 0.0], [-7.26, -6.287, 0.0], [0.0, 0.0, 57.6]], "symbols": "S Hf S S Hf S S Hf S S Hf S S Hf S S Hf S S Hf S S Hf S S Hf S S Hf S S Hf S S Hf S S Hf S S Hf S S Hf S S Hf S S Hf S S Hf S S Hf S S Hf S S Hf S S Hf S S Hf S S Hf S S Hf S S Hf S S Hf S S Hf S Sr Si Ca Ca Si Sr Sr Si Ca Ca Si Sr Sr Si Ca Ca Si Sr Sr Si Ca Ca Si Sr Sr Si Ca Ca Si Sr Sr Si Ca Ca Si Sr Sr Si Ca Ca Si Sr Sr Si Ca Ca Si Sr Sr Si Ca Ca Si Sr Sr Si Ca Ca Si Sr", "substrate_atoms": 84, "positions_from_the_learned_potential_A": [[-3.63, -2.1, 6.72], [-5.45, -3.16, 8.15], [-5.45, -1.06, 9.59], [-3.63, -2.1, 12.6], [-5.44, -3.14, 14.04], [-5.44, -1.05, 15.47], [-3.63, -2.1, 18.49], [-5.44, -3.14, 19.92], [-5.44, -1.05, 21.36], [-3.64, -2.09, 24.3], [-5.46, -3.16, 25.71], [-5.45, -1.06, 27.24], [-5.45, 1.04, 6.72], [-7.27, -0.01, 8.15], [-7.26, 2.09, 9.59], [-5.44, 1.05, 12.6], [-7.26, 0.0, 14.04], [-7.26, 2.1, 15.47], [-5.44, 1.05, 18.49], [-7.26, 0.0, 19.92], [-7.26, 2.1, 21.36], [-5.42, 1.01, 24.3], [-7.23, -0.01, 25.7], [-7.21, 2.08, 27.23], [-1.82, 1.04, 6.72], [-3.64, -0.01, 8.15], [-3.63, 2.09, 9.59], [-1.81, 1.05, 12.6], [-3.63, 0.0, 14.04], [-3.63, 2.1, 15.47], [-1.81, 1.05, 18.49], [-3.63, 0.0, 19.92], [-3.63, 2.1, 21.36], [-1.82, 1.02, 24.3], [-3.61, -0.02, 25.75], [-3.63, 2.11, 27.27], [-3.63, 4.18, 6.72], [-5.45, 3.13, 8.15], [-5.45, 5.23, 9.59], [-3.63, 4.19, 12.6], [-5.44, 3.14, 14.04], [-5.44, 5.24, 15.47], [-3.63, 4.19, 18.49], [-5.44, 3.14, 19.92], [-5.44, 5.24, 21.36], [-3.62, 4.17, 24.26], [-5.43, 3.14, 25.66], [-5.43, 5.25, 27.12], [-7.26, 4.18, 6.72], [-1.82, 9.42, 8.15], [-7.26, -4.2, 9.59], [-7.26, 4.19, 12.6], [0.0, 0.0, 14.04], [-7.26, -4.19, 15.47], [-7.26, 4.19, 18.49], [0.0, 0.0, 19.92], [-7.26, -4.19, 21.36], [-7.28, 4.17, 24.29], [-0.01, -0.0, 25.73], [-7.27, -4.19, 27.21], [-7.26, -2.1, 6.72], [-1.82, 3.13, 8.15], [-1.82, 5.23, 9.59], [-7.26, -2.1, 12.6], [-1.81, 3.14, 14.04], [-1.81, 5.24, 15.47], [-7.26, -2.1, 18.49], [-1.81, 3.14, 19.92], [-1.81, 5.24, 21.36], [-7.26, -2.1, 24.29], [-1.8, 3.11, 25.68], [-1.82, 5.17, 27.19], [-1.82, 7.33, 6.72], [-3.64, 6.27, 8.15], [-1.82, -1.06, 9.59], [-1.81, 7.33, 12.6], [-3.63, 6.29, 14.04], [-1.81, -1.05, 15.47], [-1.81, 7.33, 18.49], [-3.63, 6.29, 19.92], [-1.81, -1.05, 21.36], [-1.78, 7.33, 24.3], [-3.63, 6.29, 25.65], [-1.81, -1.08, 27.2], [-3.15, 4.81, 50.88], [-3.79, 1.87, 50.09], [-5.44, -3.56, 50.05], [-1.41, 2.79, 48.61], [-4.81, 6.72, 48.43], [-5.1, 3.39, 47.69], [-6.0, -2.91, 46.38], [-2.12, 3.61, 45.76], [-4.17, 5.98, 45.41], [-4.39, 2.56, 44.1], [-6.44, 4.94, 43.75], [-0.78, 2.06, 43.14], [-3.5, 5.2, 41.82], [-3.72, 1.79, 41.2], [-5.3, -3.72, 40.86], [-1.45, 2.84, 39.54], [-4.84, 6.75, 39.2], [-5.06, 3.34, 38.58], [-5.97, -2.95, 37.27], [-2.12, 3.61, 36.65], [-4.17, 5.98, 36.31], [-4.39, 2.56, 34.99], [-6.44, 4.94, 34.65], [-0.76, 2.04, 33.86], [-3.38, 5.11, 32.64], [-3.77, 1.82, 31.99], [-5.33, -3.63, 31.83], [-1.29, 2.68, 29.95], [-4.79, 6.67, 30.5], [-5.42, 3.58, 29.49], [-6.78, 1.66, 50.88], [-7.42, -1.28, 50.09], [-1.81, -0.41, 50.05], [-5.04, -0.36, 48.61], [-8.44, 3.58, 48.43], [-1.47, 6.53, 47.69], [-2.37, 0.23, 46.38], [-5.75, 0.47, 45.76], [-7.8, 2.84, 45.41], [-8.02, -0.58, 44.1], [-2.81, 8.08, 43.75], [-4.41, -1.08, 43.14], [-7.13, 2.06, 41.82], [-7.35, -1.35, 41.2], [-1.67, -0.58, 40.86], [-5.08, -0.3, 39.54], [-8.47, 3.61, 39.2], [-1.43, 6.49, 38.58], [-2.34, 0.2, 37.27], [-5.75, 0.47, 36.65], [-7.8, 2.84, 36.31], [-8.02, -0.58, 34.99], [-2.81, 8.08, 34.65], [-4.4, -1.1, 33.94], [-7.08, 1.95, 32.7], [-7.37, -1.31, 31.98], [-1.77, -0.5, 31.82], [-4.93, -0.53, 30.1], [-8.47, 3.63, 30.61], [-1.83, 7.11, 29.33]], "relaxed_positions_A": [[-3.63, -2.1, 6.72], [-5.45, -3.16, 8.15], [-5.45, -1.06, 9.59], [-3.63, -2.1, 12.6], [-5.44, -3.14, 14.04], [-5.44, -1.05, 15.47], [-3.63, -2.1, 18.49], [-5.44, -3.14, 19.92], [-5.44, -1.05, 21.36], [-3.63, -2.1, 24.33], [-5.44, -3.2, 25.75], [-5.43, -1.09, 27.29], [-5.45, 1.04, 6.72], [-7.27, -0.01, 8.15], [-7.26, 2.09, 9.59], [-5.44, 1.05, 12.6], [-7.26, 0.0, 14.04], [-7.26, 2.1, 15.47], [-5.44, 1.05, 18.49], [-7.26, 0.0, 19.92], [-7.26, 2.1, 21.36], [-5.4, 1.01, 24.36], [-7.21, -0.03, 25.76], [-7.2, 2.07, 27.3], [-1.82, 1.04, 6.72], [-3.64, -0.01, 8.15], [-3.63, 2.09, 9.59], [-1.81, 1.05, 12.6], [-3.63, 0.0, 14.04], [-3.63, 2.1, 15.47], [-1.81, 1.05, 18.49], [-3.63, 0.0, 19.92], [-3.63, 2.1, 21.36], [-1.8, 1.0, 24.35], [-3.6, -0.05, 25.8], [-3.61, 2.08, 27.32], [-3.63, 4.18, 6.72], [-5.45, 3.13, 8.15], [-5.45, 5.23, 9.59], [-3.63, 4.19, 12.6], [-5.44, 3.14, 14.04], [-5.44, 5.24, 15.47], [-3.63, 4.19, 18.49], [-5.44, 3.14, 19.92], [-5.44, 5.24, 21.36], [-3.59, 4.14, 24.31], [-5.41, 3.14, 25.72], [-5.41, 5.26, 27.19], [-7.26, 4.18, 6.72], [-1.82, 9.42, 8.15], [-7.26, -4.2, 9.59], [-7.26, 4.19, 12.6], [0.0, 0.0, 14.04], [-7.26, -4.19, 15.47], [-7.26, 4.19, 18.49], [0.0, 0.0, 19.92], [-7.26, -4.19, 21.36], [-7.27, 4.15, 24.34], [-0.0, -0.04, 25.8], [-7.23, -4.23, 27.28], [-7.26, -2.1, 6.72], [-1.82, 3.13, 8.15], [-1.82, 5.23, 9.59], [-7.26, -2.1, 12.6], [-1.81, 3.14, 14.04], [-1.81, 5.24, 15.47], [-7.26, -2.1, 18.49], [-1.81, 3.14, 19.92], [-1.81, 5.24, 21.36], [-7.24, -2.11, 24.33], [-1.77, 3.07, 25.74], [-1.79, 5.14, 27.24], [-1.82, 7.33, 6.72], [-3.64, 6.27, 8.15], [-1.82, -1.06, 9.59], [-1.81, 7.33, 12.6], [-3.63, 6.29, 14.04], [-1.81, -1.05, 15.47], [-1.81, 7.33, 18.49], [-3.63, 6.29, 19.92], [-1.81, -1.05, 21.36], [-1.76, 7.32, 24.35], [-3.62, 6.26, 25.7], [-1.8, -1.12, 27.26], [-3.19, 4.84, 50.81], [-3.82, 1.9, 50.02], [-5.48, -3.52, 49.99], [-1.45, 2.82, 48.54], [-4.85, 6.75, 48.36], [-5.14, 3.42, 47.62], [-6.03, -2.88, 46.31], [-2.16, 3.64, 45.69], [-4.21, 6.02, 45.34], [-4.43, 2.6, 44.03], [-6.48, 4.97, 43.68], [-0.82, 2.09, 43.07], [-3.54, 5.24, 41.75], [-3.76, 1.83, 41.13], [-5.34, -3.69, 40.79], [-1.49, 2.87, 39.47], [-4.88, 6.79, 39.13], [-5.1, 3.38, 38.51], [-6.0, -2.91, 37.2], [-2.16, 3.64, 36.58], [-4.21, 6.02, 36.24], [-4.43, 2.6, 34.92], [-6.48, 4.97, 34.58], [-0.83, 2.09, 33.84], [-3.42, 5.12, 32.62], [-3.79, 1.83, 31.93], [-5.39, -3.58, 31.78], [-1.34, 2.74, 29.87], [-4.82, 6.67, 30.42], [-5.42, 3.56, 29.54], [-6.82, 1.7, 50.81], [-7.45, -1.24, 50.02], [-1.85, -0.38, 49.99], [-5.08, -0.32, 48.54], [-8.48, 3.61, 48.36], [-1.51, 6.57, 47.62], [-2.4, 0.26, 46.31], [-5.79, 0.5, 45.69], [-7.84, 2.87, 45.34], [-8.06, -0.54, 44.03], [-2.85, 8.12, 43.68], [-4.45, -1.05, 43.07], [-7.17, 2.09, 41.75], [-7.39, -1.32, 41.13], [-1.71, -0.54, 40.79], [-5.12, -0.27, 39.47], [-8.51, 3.65, 39.13], [-1.47, 6.52, 38.51], [-2.38, 0.23, 37.2], [-5.79, 0.5, 36.58], [-7.84, 2.87, 36.24], [-8.06, -0.54, 34.92], [-2.85, 8.12, 34.58], [-4.45, -1.04, 33.92], [-7.12, 1.99, 32.68], [-7.4, -1.28, 31.91], [-1.82, -0.48, 31.76], [-4.98, -0.47, 30.06], [-8.5, 3.66, 30.53], [-1.81, 7.07, 29.37]], "largest_force_eV_per_A": 0.025}, "notes_on_the_results": {"warnings": ["The joined cell has next to no gap in r²SCAN, so the offsets depend on how the states there are filled."]}, "run_times": ["structure search with the learned potential PET-MAD and D3 (144 atoms): 113 s on 16 vCPUs (AMD EPYC).", "r²SCAN+rVV10 potentials and edges of a bulk crystal in our DFT code, 2 runs (3 to 12 atoms): 5 to 6 s each on 16 vCPUs (AMD EPYC).", "HSE06 band edges of a bulk crystal in our DFT code, 2 runs (3 to 12 atoms): 8 to 9 s each on 16 vCPUs (AMD EPYC).", "r²SCAN+rVV10 relaxation of a slab in our DFT code, 3 runs (60 to 144 atoms): 20 to 416 s each on 16 vCPUs (AMD EPYC).", "r²SCAN+rVV10 single point of a slab in our DFT code, 3 runs (60 to 144 atoms): 43 to 501 s each on 16 vCPUs (AMD EPYC)."]}